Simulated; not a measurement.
{"formula": "La4GeSi3", "space_group": "Pmm2", "property": "orbital make-up of the electronic states", "method": {"name": "r²SCAN, with Löwdin's projections of the states", "program": "our DFT code", "known_error": "In our tests on 61 crystals, our DFT code and VASP agreed within 0.05 eV on a centre and 1 point on a share nine times in ten, but another choice of orbitals often changes a share by 10 to 60% of itself, and typically moves a centre by 0.1 eV, or by 0.3 for an early metal's d and 0.7 for a metal's p."}, "notes": ["Our DFT code projects the states on free atoms' orbitals, made orthogonal by Löwdin's method, and our own script averages over energy, so counts and shares are approximate.", "A shell's centre is the mean energy of the middle 80% of its filled states, over all its element's atoms, and its marks are the means around their 10% and 90% points. Its count includes its share of the bonds, so a formally empty shell has one too.", "Energies are from the Fermi level, and states are counted down to −12 eV, or −17 for La 5d, Ge 4s, Ge 4p and Si 3p. A shell may have gaps between its marks, so its centre is a mean and needn't be a level. Weight in a distant band can pull a mark far out, and the centre too.", "Densities of states are of both spins, and are converged to about 5%, except beside narrow peaks and in dips. Those at the Fermi level are averaged over about 0.1 eV, so beside a steep edge they take in its tail.", "The rest of the states lies in shells that aren't named, such as most elements' outer s, or in no orbital, as between the atoms. Most metals' empty p shells aren't projected on, so their neighbours' counts and shares take in part of that weight.", "The d shell of La is wide enough to take in part of the neighbours' states, so its weight in the filled states and at the Fermi level can be too high.", "The f shell of La is empty in the free atom, so its count is mixed in from other states, and its weight in the filled states and at the Fermi level depends much on the projection.", "The remaining notes are on the crystal's structure and ground state.", "r²SCAN can give a metal moments that are too large, or that the real one lacks, and can choose the wrong order."], "structure": {"cell": {"a": 4.03, "b": 4.565, "c": 11.39}, "sites": [["La", "1a", 0, 0, 0], ["La", "1b", 0, 0.5, 0.4975], ["La", "1c", 0.5, 0, 0.2822], ["La", "1d", 0.5, 0.5, 0.7831], ["Ge", "1a", 0, 0, 0.7099], ["Si", "1b", 0, 0.5, 0.2063], ["Si", "1c", 0.5, 0, 0.5704], ["Si", "1d", 0.5, 0.5, 0.0748]], "relaxed_in": "r²SCAN", "starting_structure": "a guess, made by putting other elements into another crystal's structure, and relaxing or resizing it with learned potentials"}, "values": {"filled_shells": {"La 5d": {"electrons_per_atom": 2.2, "centre_eV": -1.95, "lower_mark_eV": -6.4, "upper_mark_eV": -0.3}, "La 4f": {"electrons_per_atom": 0.1, "centre_eV": -1.7, "lower_mark_eV": -5.0, "upper_mark_eV": -0.2}, "Ge 4s": {"electrons_per_atom": 1.3, "centre_eV": -8.67, "lower_mark_eV": -10.2, "upper_mark_eV": -5.3}, "Ge 4p": {"electrons_per_atom": 2.8, "centre_eV": -2.71, "lower_mark_eV": -5.9, "upper_mark_eV": -1.2}, "Si 3p": {"electrons_per_atom": 2.8, "centre_eV": -2.68, "lower_mark_eV": -6.0, "upper_mark_eV": -1.2}}, "states_at_the_fermi_level_per_eV_per_atom": 0.48, "mean_states_per_eV_per_atom_in_ranges_from_the_fermi_level": {"−1.5 to 0 eV": 0.5, "−0.3 to 0 eV": 0.43, "0 to 0.3 eV": 0.6, "0 to 1.5 eV": 0.81}, "shares_at_the_fermi_level_percent": {"La 5d": 66, "Si 3p": 13, "La 4f": 8, "Ge 4p": 4, "Ge 4s": 1, "the rest": 9}, "states_at_the_fermi_level_per_eV_per_atom_of_its_element": {"La 5d": 0.63, "La 4f": 0.075, "Ge 4s": 0.019, "Ge 4p": 0.15, "Si 3p": 0.16}}, "ground_state": {"method": "r²SCAN", "program": "our DFT code", "energy_above_hull_meV_per_atom": 15, "magnetic_order": "ferrimagnetic"}, "notes_on_the_results": {"notes": ["Within 1.5 eV of the Fermi level the density of states, per eV and atom and averaged over about 0.1 eV, is highest (1.32) at the upper end of that range. Within 1.5 eV of the Fermi level it is lowest (0.24) at −1.05 eV."]}, "run_times": {"this_property": ["Our DFT code, r²SCAN single point with density of states (8 atoms, 216 k-points, 1,440-point k-mesh for the density of states, spin-polarised): 84 s on 16 vCPUs (AMD EPYC)."]}}